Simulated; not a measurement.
{"material": "amorphous Ge₃₇Ga₁₃Se₄₁.₅S₈.₅", "family": "chalcogenide glasses", "design": {"Ge": 37, "As": 0, "Sb": 0, "Si": 0, "Ga": 13, "chalcogens": {"Se": 83, "S": 17}}, "nominal_atomic_percent": {"Ge": 37, "Ga": 13, "Se": 41.5, "S": 8.5}, "method": "One small cell of this glass, which a learned potential quenched from the melt. r²SCAN-D3 in the DFT code relaxed the atoms without spin, in a cell whose volume the potential had set, and HSE06 was run on the result. A gap lies between a cell's highest filled and lowest empty levels at Γ. The gap without tail states leaves about four orbitals per hundred atoms out of each band. The formation energy is from the elements' crystals, with no correction. The quench is many orders of magnitude faster than any real melt's, and the glass has no hydrogen or pores, so a deposited film may be denser or lighter. This composition may crystallise or unmix when it is really melted. In tests r²SCAN-D3 lowered the potential's resting cells by 20 to 75 meV/atom, so the potential's structures are approximate.", "check_against_measurements": "None of these values has been checked against measurements.", "atoms_in_the_cell": {"Ga": 10, "Ge": 29, "S": 7, "Se": 33}, "shows_crystalline_order": false, "formation_energy_ev_per_atom": -0.247, "r2scan_gap_ev": 0.749, "r2scan_gap_without_tail_states_ev": 1.624, "hse06_gap_ev": 1.045, "hse06_gap_without_tail_states_ev": 2.01, "relaxation": {"converged": true, "steps": 16, "energy_change_ev": -2.66, "largest_force_left_ev_per_angstrom": 0.047}, "structure_from_the_learned_potential": {"cubic_cell_side_angstrom": 12.718, "positions_angstrom": {"Ga": [[6.005, 8.979, 4.822], [9.108, 2.562, 2.542], [1.702, 8.14, 9.453], [9.989, 5.214, 12.652], [4.291, 5.246, 9.771], [11.314, 5.379, 4.205], [7.163, 7.181, 11.375], [7.771, 8.227, 7.866], [10.642, 1.858, 5.391], [0.277, 7.394, 0.399]], "Ge": [[7.28, 10.82, 10.745], [12.02, 1.098, 9.518], [8.432, 7.848, 2.745], [3.001, 9.718, 2.653], [1.156, 4.479, 10.598], [3.617, 2.789, 7.026], [5.824, 5.576, 4.803], [5.695, 0.354, 0.852], [11.304, 1.938, 11.838], [3.81, 5.52, 0.546], [5.904, 1.644, 9.46], [10.319, 8.603, 10.449], [7.688, 1.834, 0.68], [0.124, 3.188, 1.08], [2.112, 12.06, 2.258], [12.556, 10.534, 11.393], [8.884, 11.836, 7.685], [9.556, 0.395, 12.626], [10.672, 11.481, 1.515], [7.315, 3.527, 11.604], [11.75, 8.524, 6.313], [9.338, 8.336, 6.006], [2.521, 0.962, 10.314], [7.195, 0.774, 5.207], [3.101, 8.438, 6.397], [5.456, 9.849, 0.899], [3.506, 3.428, 3.586], [0.728, 8.954, 3.627], [1.161, 2.58, 3.373]], "S": [[10.809, 4.272, 1.951], [3.423, 3.891, 11.444], [11.355, 6.727, 11.63], [6.378, 11.467, 2.255], [1.114, 2.551, 9.103], [4.898, 3.932, 1.89], [0.785, 12.016, 9.724]], "Se": [[1.286, 0.371, 4.239], [10.578, 0.713, 3.186], [5.876, 7.466, 2.93], [4.017, 10.37, 4.874], [8.473, 2.989, 4.885], [9.102, 6.25, 4.743], [6.568, 10.167, 8.585], [8.261, 9.899, 4.514], [11.191, 0.331, 7.179], [0.356, 6.893, 5.032], [3.408, 1.047, 1.215], [8.647, 6.723, 9.518], [1.363, 5.457, 1.392], [5.624, 3.932, 8.251], [11.685, 8.595, 2.027], [7.887, 9.252, 12.487], [7.672, 5.606, 0.447], [12.673, 10.457, 5.361], [5.203, 11.719, 11.558], [1.791, 8.875, 11.832], [5.72, 7.362, 6.696], [4.916, 7.336, 10.746], [9.77, 3.614, 10.828], [2.188, 5.853, 8.667], [9.215, 12.154, 10.365], [12.091, 8.071, 8.646], [3.937, 0.528, 8.239], [7.609, 1.245, 7.64], [12.446, 3.501, 5.276], [3.373, 5.413, 4.887], [0.223, 12.19, 0.648], [2.956, 9.799, 8.352], [4.775, 1.873, 5.009]]}}, "structure_relaxed_by_dft": {"cubic_cell_side_angstrom": 12.718, "positions_angstrom": {"Ga": [[6.039, 8.96, 4.81], [8.949, 2.521, 2.391], [1.54, 8.147, 9.484], [10.073, 5.083, 12.527], [4.089, 5.27, 9.775], [11.456, 5.668, 3.883], [7.154, 7.08, 11.241], [7.777, 8.213, 7.828], [10.594, 1.8, 5.218], [0.504, 7.21, 0.306]], "Ge": [[7.265, 10.802, 10.573], [11.973, 0.939, 9.982], [8.553, 8.159, 2.733], [2.991, 9.65, 2.762], [1.256, 4.269, 11.147], [3.3, 2.64, 7.036], [5.798, 5.325, 4.176], [5.758, 0.227, 0.902], [11.14, 1.516, 12.342], [4.012, 5.656, 0.629], [5.894, 1.889, 9.322], [10.409, 8.314, 10.815], [7.685, 1.749, 0.432], [0.088, 3.034, 0.852], [2.22, 12.05, 2.459], [12.627, 10.507, 11.611], [9.088, 12.269, 7.617], [9.321, 12.595, 0.033], [10.796, 11.198, 2.046], [7.316, 3.483, 11.39], [11.979, 9.104, 6.363], [9.522, 8.469, 6.1], [2.568, 0.852, 10.56], [7.128, 1.06, 5.174], [3.25, 8.126, 6.477], [5.307, 9.565, 0.765], [3.435, 3.347, 3.635], [0.541, 9.065, 3.451], [1.018, 2.584, 3.274]], "S": [[10.893, 4.286, 1.835], [3.623, 3.908, 11.605], [11.671, 6.335, 11.503], [6.169, 11.201, 2.219], [1.051, 2.486, 9.568], [5.009, 4.002, 2.126], [0.876, 11.901, 9.977]], "Se": [[1.299, 0.488, 4.351], [10.655, 0.907, 2.93], [6.011, 7.702, 2.719], [3.952, 10.185, 5.03], [8.428, 3.182, 4.676], [9.222, 6.466, 4.646], [6.479, 10.125, 8.492], [8.269, 10.004, 4.632], [11.162, 0.921, 7.417], [0.335, 7.202, 5.069], [3.478, 1.007, 1.292], [8.753, 6.722, 9.479], [1.725, 5.748, 1.692], [5.243, 3.995, 8.068], [11.705, 8.323, 1.79], [7.733, 9.217, 12.332], [7.816, 5.655, 0.393], [11.866, 10.772, 4.387], [5.297, 11.87, 11.45], [1.86, 8.853, 11.848], [5.896, 7.293, 6.551], [4.966, 7.344, 10.463], [9.825, 3.313, 10.921], [1.862, 5.818, 8.93], [9.306, 11.984, 10.22], [11.935, 8.692, 8.941], [3.958, 0.58, 8.384], [7.666, 1.635, 7.591], [12.367, 3.65, 5.073], [3.476, 5.326, 4.957], [0.277, 12.04, 0.89], [2.782, 9.69, 8.204], [4.609, 1.667, 5.033]]}}, "run_times": ["a learned potential's quench at 0.5 K/ps in LAMMPS, 4 melts to a run, 4 runs (400 atoms): 7,527 to 7,670 s each on 4 vCPUs (AMD EPYC).", "a learned potential's quench of 6 small cells in LAMMPS (79 atoms): 335 s on 4 vCPUs (AMD EPYC).", "r²SCAN-D3 relaxation, 6 runs (77 to 80 atoms): 99 to 265 s each on 16 vCPUs (AMD EPYC, Intel Xeon).", "r²SCAN-D3 single point, 6 runs (77 to 80 atoms): 8 to 15 s each on 16 vCPUs (AMD EPYC).", "HSE06 single point, 6 runs (77 to 80 atoms): 23 to 38 s each on 16 vCPUs (AMD EPYC)."]}